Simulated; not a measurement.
{"property": "energy of slip along a plane", "host": "BeO", "host_structure": "wurtzite", "slip": "slip by [0 0 0 1] on (1 0 -1 0)", "series": ["The slip by [0 0 0 1] on (1 0 -1 0) in wurtzite crystals", "Slip in wurtzite BeO"], "definition": "It's the generalised stacking-fault energy: the excess over the perfect crystal, for each unit of area, as the crystal above a plane slips on that below. Its highest value is the unstable fault energy, and isn't a dislocation's Peierls barrier. On the straight path the atoms and the cell relax only along the normal. Its second half mirrors its first. No atom relaxes along the vector, and the plane keeps its smallest cell, so a lower route may exist. Where the plane has unlike gaps between its layers of atoms, the curve is for one of them, which the structure shows.", "method": "r²SCAN, with plane waves and PAW, in a leaning periodic cell of 36 atoms with no vacuum, and one slip plane in its 21 Å. The learned potential PET-MAD mapped 165 shifts, up to 1.5 Å to either side of the straight path. It found no route over 4% lower, and r²SCAN's top fell by under 2% when it was shaken and freed sideways. The plane waves faded out smoothly about a cutoff of 540 eV, with Gaussian smearing of 0.05 eV, and energies are taken to zero width. It was relaxed on 10×6×1 k-points, and its energy is on 17×11×1 (generalised). The DFT code's search for lower electronic states ran on each final structure, and included magnetic ones. HSE06, PBEsol and LDA repeated the highest points as single points on r²SCAN's structures, at 510, 510 and 510 eV. The structures were scaled by 1.000 for PBEsol and 0.990 for LDA, which brings the pure host to that functional's own volume. HSE06 took the coarser mesh, and its energies add r²SCAN's change from that to the finer one. There is no spin–orbit coupling, and no vibration or temperature. Neighbours are listed out to 2.00 Å, or to 1.22 times the nearest one's distance if that is more.", "known_errors": "The energy of slip hasn't been checked against measurements. Cells half as long again moved six curves' tops by 0.3% on average. A search on a wider grid, with about four times the points, found no lower unbroken path for any of 20 curves drawn at random.", "doubts": ["Some of these results are doubtful; see the notes after them."], "geometry_r2SCAN": {"vector_in_the_printed_cells_ang": [0.0, -4.371, 0.0], "its_length_ang": 4.371, "gap_between_the_atomic_planes_ang": 1.554}, "straight_path": {"highest_energy_mJ_per_m2": {"r2SCAN": 3893, "HSE06": 3672, "PBEsol": 3793, "LDA": 4232}, "agreement": "The methods agree on the sign. They span 560, or 14% of their mean size.", "its_share_of_the_vector": 0.48, "steepest_slope_r2SCAN_GPa": 48.33, "curve_r2SCAN": {"share_of_the_vector": [0.062, 0.125, 0.188, 0.25, 0.312, 0.375, 0.438, 0.48, 0.5], "energy_mJ_per_m2": [415, 1516, 2808, 3684, 3859, 3880, 3891, 3893, 3892], "restoring_stress_GPa": [29.69, 47.43, 44.29, 14.23, 2.01, 0.5, 0.24, 0.08, 0.0], "expansion_along_the_normal_ang": [0.0, 0.05, 0.21, 0.85, 1.95, 2.69, 2.75, 2.78, 2.81], "gap_on_the_mesh_eV": [8.48, 7.47, 5.84, 4.76, 4.77, 4.89, 4.87, 4.86, 4.88], "shortest_distance_across_the_plane_ang": ["Be–O 1.61", "Be–O 1.65", "Be–O 1.83", "Be–O 2.64", "O–O 3.67", "O–O 4.36", "O–O 4.41", "O–O 4.43", "O–O 4.46"]}, "at_the_highest_point_r2SCAN": {"on_the_coarser_mesh_mJ_per_m2": 3893, "nearest_inequivalent_atoms": [{"element": "Be", "height_ang": -2.45, "neighbours_ang": "2 O at 1.545, 1 O at 1.658", "bader_charge_e": 1.76}, {"element": "O", "height_ang": -2.29, "neighbours_ang": "2 Be at 1.582, 1 Be at 1.658", "bader_charge_e": -1.73}, {"element": "O", "height_ang": 2.14, "neighbours_ang": "2 Be at 1.582, 1 Be at 1.658", "bader_charge_e": -1.73}, {"element": "Be", "height_ang": 2.29, "neighbours_ang": "2 O at 1.545, 1 O at 1.658", "bader_charge_e": 1.76}, {"element": "Be", "height_ang": 2.77, "neighbours_ang": "2 O at 1.582, 1 O at 1.652, 1 O at 1.745", "bader_charge_e": 1.76}, {"element": "O", "height_ang": 2.83, "neighbours_ang": "2 Be at 1.545, 1 Be at 1.652, 1 Be at 1.711", "bader_charge_e": -1.78}], "cell_ang": [[2.691, 0.0, 0.0], [0.0, 4.371, 0.0], [-1.345, -2.098, 23.754]], "atoms_ang": ["Be 0.000 0.002 -0.651", "O 0.000 2.721 -0.650", "Be 1.345 2.187 0.125", "O 1.345 0.536 0.124", "Be 1.345 0.002 1.681", "O 1.345 2.721 1.682", "Be 0.000 2.187 2.450", "O 0.000 0.536 2.451", "Be 0.000 0.002 4.023", "O 0.000 2.721 4.017", "Be 1.345 2.187 4.747", "O 1.345 0.536 4.770", "Be 1.345 0.002 6.431", "O 1.345 2.721 6.373", "Be 0.000 2.187 6.913", "O 0.000 0.536 7.069", "Be 0.000 2.274 11.655", "O 0.000 0.623 11.499", "Be 1.345 0.089 12.136", "O 1.345 2.809 12.196", "Be 1.345 2.274 13.821", "O 1.345 0.623 13.797", "Be 0.000 0.089 14.545", "O 0.000 2.809 14.552", "Be 0.000 2.274 16.120", "O 0.000 0.623 16.116", "Be 1.345 0.089 16.886", "O 1.345 2.809 16.887", "Be 1.345 2.274 18.444", "O 1.345 0.623 18.443", "Be 0.000 0.089 19.218", "O 0.000 -1.562 19.218", "Be 0.000 2.274 20.773", "O 0.000 0.623 20.773", "Be 1.345 0.089 21.549", "O 1.345 -1.562 21.548"]}}, "perfect_crystal_r2SCAN": {"space_group": "P6_3mc (186)", "unstrained_cell_to_which_the_indices_refer": {"a_ang": 2.691, "b_ang": 2.691, "c_ang": 4.371, "alpha": 90.0, "beta": 90.0, "gamma": 120.0}, "bulk_modulus_at_fixed_shape_and_sites_GPa": 225, "unstrained_gap_eV": 8.56, "atoms": [{"element": "Be", "neighbours_ang": "3 O at 1.643, 1 O at 1.651", "bader_charge_e": 1.76}, {"element": "O", "neighbours_ang": "3 Be at 1.643, 1 Be at 1.651", "bader_charge_e": -1.76}]}, "notes_on_the_results": {"doubts": ["A relaxation ended before it had converged.", "On the straight path the crystal came apart at 0.31, 0.38, 0.44, 0.48 and 0.50 of the vector, so the energy there is that of two constrained faces, and no barrier to slip."]}, "run_times": ["r²SCAN relaxation of the perfect crystal, in the DFT code (4 atoms): 10 s on 8 vCPUs (AMD EPYC).", "a search of paths of slip on the learned potential PET-MAD (24 atoms): 82 s on 16 vCPUs (AMD EPYC).", "r²SCAN single points of the perfect crystal, in the DFT code (36 atoms): 74 s on 8 vCPUs (Intel Xeon).", "r²SCAN relaxations and single points along a slip, in the DFT code, 10 runs (36 atoms): 101 to 314 s each on 16 vCPUs (AMD EPYC 9755, Intel Xeon 6975P-C, Intel Xeon Platinum 8488C).", "HSE06 single points on r²SCAN's structures, in the DFT code (36 atoms): 289 s on 16 vCPUs (Intel Xeon 6975P-C).", "PBEsol search for the perfect crystal's volume, in the DFT code (4 atoms): 4 s on 8 vCPUs (AMD EPYC).", "PBEsol single points on r²SCAN's structures, in the DFT code (36 atoms): 78 s on 16 vCPUs (Intel Xeon 6975P-C).", "LDA search for the perfect crystal's volume, in the DFT code (4 atoms): 4 s on 8 vCPUs (AMD EPYC).", "LDA single points on r²SCAN's structures, in the DFT code (36 atoms): 70 s on 16 vCPUs (Intel Xeon 6975P-C)."]}